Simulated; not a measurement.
{"reaction": "Ru(PhEt) + CH3CH2I → Ru(C2H5)(PhEt)I", "what": "Oxidative addition in the gas: the metal inserts into the C–I bond of CH3CH2I.", "abbreviations": {"PhEt": "ethylbenzene, C8H10"}, "about": "One reaction of two uncharged molecules in the gas. The first is a precursor for atomic layer or chemical vapour deposition, a fragment of one or the product of its earlier exchanges, and the other a co-reactant, etchant, by-product or radical that it may meet. Such reactions run where doses overlap, and are only analogues of those on a surface. The reaction was listed by rule, so the same pair may react faster in another way, and its molecules may never have been made. Each is taken as a monomer, though some, such as BH3 and many of Al's, dimerise. Formulas show which atoms are joined, and no multiple bonds.", "method": {"program": "PySCF 2.15.1, in Gaussian basis sets with density fitting. Elements beyond Kr have scalar-relativistic core potentials, and lighter ones no relativity.", "search": "The learned potential OrbMol-v2 searched each molecule's shapes, conformers and spins. It sought the path from random guesses with the bonds half made, and by drawing the free molecules together, and followed each saddle down on both sides. Isomers of one complex are taken to interconvert freely.", "structures": "The lowest few forms of each molecule and the lowest path's saddles were relaxed in ωB97X-D3(BJ), in def2-TZVP with def2-SVP on C and H. So were that path's intermediates, and the reactants' complex and the deepest one where the potential binds them by over 34 kJ/mol, in one whole spin. That functional also gave the harmonic vibrations (by finite differences), the dipoles, the Mayer bond orders and the Hirshfeld charges, whose free atoms are spherical, spin-restricted Hartree–Fock ones. A structure that is marked as repeated is ωB97X-V's instead, as are its vibrations.", "energies": "Single points on those structures in def2-TZVPD, with no counterpoise correction. ωB97M-V is the main method, and each molecule has the spin that is lowest in it. Open shells are unrestricted, and so is a singlet saddle, pair's complex or molecule with a partly filled d shell, where ωB97X-D3(BJ) finds that lower. Those states were tested for stability only in that functional, from which the others start. The d⁰ molecules of Cr, Ru and Os were tested too, unless a doubt says otherwise, but are taken as open shells only where all four functionals prefer that by 8 kJ/mol or more, since exact exchange favours it. Other singlet molecules are restricted and untested. r²SCAN has no exact exchange, and usually puts barriers too low. Spin–orbit coupling is left out, but for the levels of free O, OH and halogen atoms, which are from separate first-order PBE0 runs in our DFT code.", "thermal_terms": "Ideal gases at 1 bar, of rigid rotors with unscaled harmonic vibrations, each in one conformer. The entropy of modes under about 100 cm⁻¹ is damped by Grimme's formula. All the methods share these terms."}, "known_errors": ["Against measurements on small molecules, ωB97M-V missed three of our five marks. Its reaction enthalpies are off by 7 kJ/mol on average (8%) in 27 cases with no transition metal, which passed, and by 20 (24%) in 14 with one, which missed. Its 16 rates of abstraction are off threefold on average, which passed. Its 12 other rates are off twentyfold, and their changes between like cases by 106%, which missed. The worst are its only two of transition metals: Ti(NMe2)4 with NH3 is ten million times too slow, for no known reason, and Fe(CO)4 with H2, which changes spin, 20,000 times too fast. Its 20 activation energies are off by 7 kJ/mol (42%), which missed. In that order CCSD(T), which lacks that Ti case, is off by 6%, 16%, elevenfold, eightfold and 21%. Four more cases have no calculated rate. Nearly all the rates are of silanes and germanes, and none is of Mo, W, Ru, Rh or Ir, nor of an exchange between centres, a silylation, an addition to an oxo or a transfer of O.", "In 47 random cases with a rate, most of them small, a separate search from other random starts gave one over ten times higher in 1 (2%), by 300,000 times, and over ten times lower in 2.", "DFT refines only the potential's lowest saddle for a stage, unless that fails. "], "molecules": {"Ru(PhEt)": {"repeated": "So it was repeated in ωB97X-V, which gave any structure and vibrations here. ", "spin": "triplet", "other_spins_over_it_kJ_mol": {"singlet, as one determinant that mixes spins (⟨S²⟩ is 1.01 in ωB97M-V), so the pure spin's gap can be twice this": {"ωB97M-V": 33.5, "PW6B95-D3(BJ)": 30.1, "PBE0-D3(BJ)": 32.8, "r²SCAN-D4": 36.8}}, "charges_e": ["Ru +0.20"], "dipole_D": 0.59, "symmetry_number": 1}, "CH3CH2I": {"spin": "singlet", "reacting_bonds": ["C–I 2.13 Å, order 1.03"], "charges_e": ["C -0.08"], "dipole_D": 1.91, "symmetry_number": 1}, "Ru(C2H5)(PhEt)I": {"spin": "singlet", "reacting_bonds": ["Ru–C 2.05 Å, order 0.92", "Ru–I 2.66 Å, order 0.85"], "charges_e": ["Ru +0.32"], "dipole_D": 6.39, "symmetry_number": 1}}, "the_parted_bond_in_the_product": "C–I 3.28 Å, order 0.00", "reaction_enthalpy_at_298_K_kJ_mol": {"ωB97M-V": -299.5, "PW6B95-D3(BJ)": -303.8, "PBE0-D3(BJ)": -303.4, "r²SCAN-D4": -323.2, "range": "23.7 kJ/mol, 8% of their mean size", "signs": "agree"}, "of_which_zero_point_kJ_mol": 8.3, "reaction_entropy_at_298_K_J_mol_K": -208.2, "ωB97M-V_reaction_free_energy_at_1_bar_kJ_mol": {"100 °C": -221.3, "200 °C": -199.9, "300 °C": -178.6, "400 °C": -157.5}, "paths": [{"whole_spin": "singlet", "tries": 104, "path": "The lowest found, which DFT didn't confirm whole, so it has no rate. A lower one may exist.", "stages": [{"no_saddle_in_DFT": "The potential has one between the reactants' complex and the product. DFT converged one from it, but its descents didn't reach those minima.", "electronic_energy_of_the_potentials_saddle_over_the_free_reactants_kJ_mol": {"ωB97M-V": -28.7, "PW6B95-D3(BJ)": -47.4, "PBE0-D3(BJ)": -42.7, "r²SCAN-D4": -62.0, "range": "33.3 kJ/mol, 74% of their mean size", "signs": "agree"}}]}, {"whole_spin": "triplet", "tries": 208, "path": "The lowest found, which DFT didn't confirm whole, so it has no rate. A lower one may exist.", "stages": [{"no_saddle_in_DFT": "The potential has one between the reactants' complex and the product. DFT converged one from it, but its descents didn't reach those minima.", "electronic_energy_of_the_potentials_saddle_over_the_free_reactants_kJ_mol": {"ωB97M-V": -33.0, "PW6B95-D3(BJ)": -62.1, "PBE0-D3(BJ)": -59.6, "r²SCAN-D4": -90.3, "range": "57.3 kJ/mol, 94% of their mean size", "signs": "agree"}}], "lowest_complexes_found": [{"what": "the reactants' complex", "enthalpy_over_the_free_reactants_at_298_K_kJ_mol": {"ωB97M-V": -88.1, "PW6B95-D3(BJ)": -91.4, "PBE0-D3(BJ)": -98.1, "r²SCAN-D4": -109.1, "range": "21.0 kJ/mol, 22% of their mean size", "signs": "agree"}, "entropy_at_298_K_J_mol_K": -153.9, "parting": ["C–I 2.14 Å, order 0.98"], "forming": ["Ru–C 3.80 Å, order 0.03", "Ru–I 2.62 Å, order 0.60"], "charge_on_the_first_reactants_atoms_e": -0.12, "spin_on_them": 1.84}]}], "doubts": ["Only side-on paths were sought, and none by attack on the carbon's back or by radicals."], "run_times": ["search over shapes, conformers and spins, with the learned potential OrbMol-v2, 2 runs (8 to 19 atoms): 19 to 181 s each on 4 vCPUs (AMD EPYC).", "ωB97X-D3(BJ) relaxations and vibrations, and single points in four functionals, in PySCF, 2 runs (19 to 27 atoms): 3,535 to 6,089 s each on 16 vCPUs (AMD EPYC, Intel Xeon).", "ωB97X-D3(BJ) relaxations and vibrations, and single points in four functionals, in PySCF (8 atoms): 100 s on 4 vCPUs (AMD EPYC).", "search over shapes, conformers and spins, with the learned potential OrbMol-v2 (27 atoms): 239 s on 16 vCPUs (AMD EPYC).", "search for a reaction's path, with the learned potential OrbMol-v2, 3 runs (27 atoms): 887 to 1,392 s each on 16 vCPUs (AMD EPYC, Intel Xeon).", "ωB97X-D3(BJ) saddle search and vibrations, and single points in four functionals, in PySCF, 2 runs (27 atoms): 10,646 to 18,410 s each on 16 vCPUs (AMD EPYC).", "ωB97X-D3(BJ) relaxation of a complex, its vibrations, and single points in four functionals, in PySCF (27 atoms): 4,413 s on 16 vCPUs (AMD EPYC).", "ωB97X-V relaxations and vibrations, and single points in four functionals, in PySCF (19 atoms): 1,352 s on 32 vCPUs (AMD EPYC)."]}